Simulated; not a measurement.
{"what": "One F atom of 5 eV hits bare Cu(111), along the normal, as an ion from a plasma would", "aimed_at": "a point 0.1 Å from the highest Cu atom", "series": "Other records change one of the energy, the projectile, the angle, the aim and the surface.", "method": "Born–Oppenheimer dynamics on r²SCAN forces from plane-wave PAW DFT in VASP, at a cutoff of 400 eV, with the PAW files Cu and F_GW_new, the Γ point, Gaussian smearing of 0.2 eV and no dipole correction. Our script moved the atoms by velocity Verlet, with a varying time step. The slab was relaxed in r²SCAN, to forces of 0.03 eV/Å, and starts at rest, with no thermal or zero-point motion. The F arrives as a neutral atom with 5 eV far from the surface, and stands for an ion that has been neutralised on its way in. It starts 1.0 Å beyond a bond's length, without spin, which the metal would soon quench, and at the speed that gives the total energy of the spin-polarised atom far away. The atoms at the slab's back are on weak springs, with friction and a mass of at least 16 daltons, so that they take up the shock as a deep solid would. Atoms over 5.2 Å to the side of the first contact have a weaker friction, which takes up what would have spread sideways, unless the projectile has touched them or they're off their sites. Spin-polarised states are tried as atoms come loose, but only for H and for those with two or more unpaired electrons when free, and not always for fast ones, which can be taken out from 1 Å beyond a bond's length. If a trial's state is lower, and the atom or group that gains the moment is loose, that gets the difference back as motion, having been pulled back by too high a state. Otherwise the difference is lost. Whatever comes clear of the slab is taken out of the cell, and its energy is corrected for the rest of its way by calculating it and the slab apart. The run ends 60 fs after the last atom had 1 eV or was on its way out, or at a limit of time or steps. It goes on for up to 510 fs after the hardest collision while a halogen, or a projectile heavier than He, is driven in and most of the energy is potential, since it may then rebound. If a bond has changed, an atom other than H is over 2 Å from its place, or the slab has gained or lost an atom, it's then relaxed with its back held, which is a sudden quench. In the energy's account and the table of steps, what can't get away counts as it was when taken out.", "surface": "The slab was cut from the bulk crystal, with 5 atomic layers. The lowest 2 are held at the bulk's places. For this impact it was repeated sideways, to 2.58 times the area. The cell is Cu₁₅₅, over 170 Å², and 8.2 Å thick. Here only 31 atoms count as its back, and the rest are free.", "known_errors": "This is one trajectory, and no yield or mean. The first collision changes smoothly with the aim and the energy, but what leaves and what damage stays can change wholly with a shift of a few tenths of an Å, as a real surface's vibrations would bring. The surface is undamaged, where one under a plasma is soon disordered. The electrons stay in their ground state, so an ion's neutralisation energy and any heating of the electrons are left out. The usual cells' sizes and frictions were tested with the learned potential NEP89 and a ZBL repulsion, on 780 impacts of Ar at 25 to 75 eV on 13 surfaces, against cells of about 800 to 1,500 atoms, which for the amorphous ones were wider but no deeper. The projectile's fate was the same in 97%, and the energy that it kept differed by a mean 0.4% of the impact's. Where either cell lost an atom off its top, both lost as many in about 70%. The counts of broken bonds differed by 28% of their mean. This sort of impact hasn't been checked against measurements.", "doubts": ["Some of these results are doubtful; see the notes after them."], "depths": "Depths count down from the host's top, which is the highest atom of its own elements in the slab at rest, outside any loose molecule, and are negative above that. Bonds are judged by distance.", "first_atoms_near_the_line_of_flight_in_r²SCAN": [{"atom": "Cu", "depth_Å": 0.0, "off_the_line_by_Å": 0.1, "bonded_to": "9 Cu", "its_shortest_bond_Å": 2.51, "Bader_charge_e": -0.03}, {"atom": "Cu", "depth_Å": 2.08, "off_the_line_by_Å": 1.36, "bonded_to": "12 Cu", "its_shortest_bond_Å": 2.52, "Bader_charge_e": 0.03}, {"atom": "Cu", "depth_Å": 2.08, "off_the_line_by_Å": 1.47, "bonded_to": "12 Cu", "its_shortest_bond_Å": 2.52, "Bader_charge_e": 0.03}, {"atom": "Cu", "depth_Å": 2.08, "off_the_line_by_Å": 1.53, "bonded_to": "12 Cu", "its_shortest_bond_Å": 2.51, "Bader_charge_e": 0.03}], "outcome_in_r²SCAN": "The F is reflected, but skims along the surface with 0.23 eV, and its motion along the normal is 0.05 eV short of getting away. It was taken out before it met the surface again, so its fate is open. Nothing else leaves within 131 fs. No bond is left broken or new.", "the_trajectory_in_r²SCAN": {"fs": 131, "steps": 57, "the_projectile's_greatest_depth_Å": -1.26, "its_closest_approaches_Å": {"Cu": 1.29}, "what_came_clear": [{"what": "F", "through": "the top", "clear_after_fs": 71, "lacks_along_the_normal_to_get_away_eV": 0.05, "kinetic_energy_sideways_eV": 0.23, "cost_of_the_rest_of_its_way_when_taken_out_eV": 1.1}], "greatest_kinetic_energy_of_one_of_the_slab's_atoms_eV": {"Cu": {"in_the_trajectory": 5.02, "from_a_head-on_collision_of_two_free_atoms": 3.54}}, "where_the_energy_is_at_the_end_eV": {"the_motion_of_all_that_left": 1.28, "the_motion_of_all_that_stayed": 1.91, "potential_energy": 1.67, "taken_up_by_friction": 0.06, "lost_by_the_total's_error": 0.08}, "some_steps": {"columns": ["fs", "the projectile's depth, Å", "its kinetic energy, eV", "its nearest atom, Å", "the slab's kinetic energy, eV", "the potential energy, eV"], "rows": [[1.1, -2.81, 6.91, "Cu 2.81", 0.0, -1.91], [8.4, -2.18, 8.1, "Cu 2.17", 0.01, -3.16], [15.2, -1.55, 7.16, "Cu 1.53", 0.0, -2.29], [20.1, -1.27, 0.25, "Cu 1.29", 1.3, 3.44], [29.2, -1.63, 3.28, "Cu 1.98", 4.9, -3.2], [40.9, -2.23, 2.4, "Cu 2.98", 2.53, 0.1], [54.6, -2.82, 1.72, "Cu 3.47", 2.12, 1.21], [70.7, -3.4, 1.28, "Cu 3.83", 2.5, 1.24], [113.4, null, null, null, 1.97, 1.69]]}}, "the_hardest_collision": {"about": "The step with the greatest force on the projectile, before anything had left. Its potential energy counts from the slab at rest and the projectile far away, and is a single point in each method on r²SCAN's structures. ", "fs": 20.1, "depth_Å": -1.27, "nearest_atom": "Cu", "distance_Å": 1.29, "r²SCAN_force_eV_per_Å": 40.0, "the_projectile's_kinetic_energy_eV": 0.25, "potential_energy_eV": {"r²SCAN": 3.44, "r²SCAN+rVV10": 3.35, "PBEsol": 2.92, "RPBE": 4.07}, "the_methods'_spread": "1.15 eV, which is 23% of the impact's energy"}, "starting_structure": {"about": "36 atoms at and beneath the first contact, relaxed in r²SCAN. All places are in Cartesian Å, with x and y from the aim, and z from the host's top. The line of flight crosses x = y = 0 at z = 0.00.", "cell": [[13.081, 5.035, 0.0], [-10.901, 8.811, 0.0], [0.0, 0.0, 22.2]], "atoms": ["Cu -0.09 -0.03 0.00", "Cu 2.09 1.22 0.00", "Cu 2.09 -1.29 0.00", "Cu -0.09 2.49 0.00", "Cu -0.09 -2.56 0.00", "Cu -2.28 1.22 0.00", "Cu -2.27 -1.29 0.00", "Cu 4.27 -0.04 0.00", "Cu 2.09 3.74 0.00", "Cu 2.09 -3.81 0.00", "Cu -2.27 3.74 0.00", "Cu -2.28 -3.81 0.00", "Cu -4.45 -0.04 0.00", "Cu 4.27 2.48 0.00", "Cu 4.28 -2.56 0.00", "Cu -0.09 5.00 0.00", "Cu -0.09 -5.07 0.00", "Cu -4.45 2.49 0.00", "Cu 1.36 -0.03 -2.08", "Cu -0.82 1.22 -2.08", "Cu -0.82 -1.29 -2.08", "Cu 1.36 2.49 -2.08", "Cu 1.37 -2.55 -2.08", "Cu -3.00 -0.03 -2.08", "Cu 3.55 1.23 -2.08", "Cu 3.54 -1.29 -2.08", "Cu -0.82 3.75 -2.08", "Cu -3.00 2.49 -2.08", "Cu -0.81 -3.81 -2.08", "Cu -3.00 -2.55 -2.08", "Cu 0.64 1.23 -4.15", "Cu 0.64 -1.29 -4.16", "Cu -1.54 -0.03 -4.16", "Cu 2.82 -0.04 -4.15", "Cu -1.55 2.49 -4.16", "Cu -1.55 -2.55 -4.15"]}, "notes_on_the_results": {"doubts": ["The total energy fell by up to 0.15 eV (3% of the impact's energy).", "The F that was too slow to get away along the normal was taken out all the same, so the slab afterwards lacks it."]}, "run_times": ["r²SCAN relaxation in VASP (155 atoms): 2,697 s on 32 vCPUs (Intel Xeon).", "single points of a free atom or molecule in VASP, in several spin states (r²SCAN) (1 atoms): 80 s on 16 vCPUs (AMD EPYC).", "a leg of a r²SCAN trajectory in VASP, 3 runs (156 atoms): 1,705 to 12,259 s each on 32 vCPUs (AMD EPYC, Intel Xeon).", "single points in VASP (r²SCAN, r²SCAN+rVV10, PBEsol, RPBE), 2 runs (155 to 156 atoms): 1,386 to 1,460 s each on 32 vCPUs (AMD EPYC, Intel Xeon).", "single points of a free atom or molecule in VASP, in several spin states (r²SCAN, r²SCAN+rVV10, PBEsol, RPBE) (1 atoms): 267 s on 16 vCPUs (AMD EPYC).", "r²SCAN single point in VASP, with Bader's charges by critic2 (155 atoms): 992 s on 32 vCPUs (Intel Xeon)."]}